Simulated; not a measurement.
{"formula": "Y6SeO12", "space_group": "R-3", "property": "orbital make-up of the electronic states", "method": {"name": "r²SCAN, with Löwdin's projections of the states", "program": "our DFT code", "known_error": "In our tests on 61 crystals, our DFT code and VASP agreed within 0.05 eV on a centre and 1 point on a share nine times in ten, but another choice of orbitals often changes a share by 10 to 60% of itself, and typically moves a centre by 0.1 eV, or by 0.3 for an early metal's d and 0.7 for a metal's p."}, "notes": ["Our DFT code projects the states on free atoms' orbitals, made orthogonal by Löwdin's method, and our own script averages over energy, so counts and shares are approximate.", "A shell's centre is the mean energy of the middle 80% of its filled states, over all its element's atoms, and its marks are the means around their 10% and 90% points. Its count includes its share of the bonds, so a formally empty shell has one too.", "What a shell has below the lowest energy that is counted, as in the 2s bands of N, O and F, is left out, so its count can be short.", "Energies are from the valence-band top, and states are counted down to −12 eV. A shell may have gaps between its marks, so its centre is a mean and needn't be a level. Weight in a distant band can pull a mark far out, and the centre too.", "The shares of the highest filled and the lowest empty state are means over any states that are degenerate with them. Those within 0.3 eV can differ, since a flatter band nearby can outweigh that state.", "The rest of the states lies in shells that aren't named, such as most elements' outer s, or in no orbital, as between the atoms. At the lowest empty state it is so large that the named shells are a poor description. Most metals' empty p shells aren't projected on, so their neighbours' counts and shares take in part of that weight.", "The d shell of Y is wide enough to take in part of the neighbours' states, so its weight in the filled states can be too high.", "These states are calculated without spin–orbit coupling, which would split Se 4p.", "The remaining notes are on the crystal's structure and ground state.", "The gap in r²SCAN is typically 20 to 30% too narrow, by our tests."], "values": {"filled_shells": {"Y 4d": {"electrons_per_atom": 1.2, "centre_eV": -2.22, "lower_mark_eV": -3.7, "upper_mark_eV": -0.9}, "Se 4p": {"electrons_per_atom": 1.5, "centre_eV": -5.89, "lower_mark_eV": -6.1, "upper_mark_eV": -5.6}, "O 2p": {"electrons_per_atom": 4.9, "centre_eV": -1.76, "lower_mark_eV": -4.1, "upper_mark_eV": -0.4}}, "shares_within_0.3_eV_of_the_valence_band_top_percent": {"O 2p": 94, "Y 4d": 3, "the rest": 3}, "shares_within_0.3_eV_of_the_conduction_band_bottom_percent": {"O 2p": 51, "Y 4d": 11, "the rest": 39}, "shares_of_the_highest_filled_state_percent": {"O 2p": 95, "Y 4d": 2, "the rest": 3}, "shares_of_the_lowest_empty_state_percent": {"O 2p": 47, "Y 4d": 10, "the rest": 43}}, "structure": {"cell": {"a": 9.664, "c": 9.29}, "sites": [["Y", "18f", 0.045, 0.2554, 0.6456], ["Se", "3a", 0, 0, 0], ["O", "18f", 0.0337, 0.2266, 0.4033], ["O", "18f", 0.0436, 0.1772, 0.8925]], "relaxed_in": "r²SCAN", "starting_structure": "a guess, made by putting other elements into another crystal's structure, and relaxing or resizing it with learned potentials"}, "ground_state": {"method": "r²SCAN", "program": "our DFT code", "energy_above_hull_meV_per_atom": 8, "magnetic_order": "none"}, "run_times": {"this_property": ["Our DFT code, r²SCAN single point with density of states (19 atoms, 4×4×4 k-mesh, 9×9×9 k-mesh for the density of states): 18 s on 16 vCPUs (AMD EPYC)."]}}